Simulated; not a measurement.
{"formula": "InSnF7", "space_group": "P2_1/c", "property": "orbital make-up of the electronic states", "method": {"name": "r²SCAN, with Löwdin's projections of the states", "program": "our DFT code", "known_error": "In our tests on 61 crystals, our DFT code and VASP agreed within 0.05 eV on a centre and 1 point on a share nine times in ten, but another choice of orbitals often changes a share by 10 to 60% of itself, and typically moves a centre by 0.1 eV, or by 0.3 for an early metal's d and 0.7 for a metal's p."}, "notes": ["Our DFT code projects the states on free atoms' orbitals, made orthogonal by Löwdin's method, and our own script averages over energy, so counts and shares are approximate.", "A shell's centre is the mean energy of the middle 80% of its filled states, over all its element's atoms, and its marks are the means around their 10% and 90% points. Its count includes its share of the bonds, so a formally empty shell has one too.", "What a shell has below the lowest energy that is counted, as in the 2s bands of N, O and F, is left out, so its count can be short.", "Energies are from the valence-band top, and states are counted down to −12 eV, or −17 for In 5s and Sn 5s. A shell may have gaps between its marks, so its centre is a mean and needn't be a level. Weight in a distant band can pull a mark far out, and the centre too.", "The shares of the highest filled and the lowest empty state are means over any states that are degenerate with them. Those within 0.3 eV can differ, since a flatter band nearby can outweigh that state.", "The rest of the states lies in shells that aren't named, such as most elements' outer s, or in no orbital, as between the atoms.", "These states are calculated without spin–orbit coupling, which would split In 5p and Sn 5p.", "The remaining notes are on the crystal's structure and ground state.", "The gap of a halide in r²SCAN is typically 25 to 35% too narrow, by our tests."], "values": {"filled_shells": {"In 5s": {"electrons_per_atom": 0.4, "centre_eV": -4.52, "lower_mark_eV": -6.0, "upper_mark_eV": -2.5}, "In 5p": {"electrons_per_atom": 0.5, "centre_eV": -2.81, "lower_mark_eV": -4.4, "upper_mark_eV": -1.5}, "Sn 5s": {"electrons_per_atom": 0.5, "centre_eV": -5.65, "lower_mark_eV": -6.3, "upper_mark_eV": -4.3}, "Sn 5p": {"electrons_per_atom": 0.7, "centre_eV": -3.1, "lower_mark_eV": -4.3, "upper_mark_eV": -1.7}, "F 2p": {"electrons_per_atom": 5.6, "centre_eV": -1.46, "lower_mark_eV": -3.9, "upper_mark_eV": -0.3}}, "shares_within_0.3_eV_of_the_valence_band_top_percent": {"F 2p": 99, "the rest": 1}, "shares_within_0.3_eV_of_the_conduction_band_bottom_percent": {"In 5s": 43, "Sn 5s": 30, "F 2p": 9, "In 5p": 2, "Sn 5p": 1, "the rest": 16}, "shares_of_the_highest_filled_state_percent": {"F 2p": 99}, "shares_of_the_lowest_empty_state_percent": {"In 5s": 45, "Sn 5s": 31, "F 2p": 8, "the rest": 16}}, "structure": {"cell": {"a": 8.558, "b": 5.397, "c": 11.665, "beta": 117}, "sites": [["In", "4e", 0.1848, 0.2394, 0.2654], ["Sn", "4e", 0.2699, 0.738, 0.043], ["F", "4e", 0.0136, 0.7449, 0.9478], ["F", "4e", 0.0337, 0.5909, 0.7325], ["F", "4e", 0.26, 0.5368, 0.182], ["F", "4e", 0.2632, 0.0775, 0.4539], ["F", "4e", 0.2796, 0.0262, 0.1497], ["F", "4e", 0.2933, 0.5543, 0.4141], ["F", "4e", 0.4737, 0.2086, 0.3647]], "relaxed_in": "r²SCAN", "starting_structure": "a guess, made by putting other elements into another crystal's structure, and relaxing or resizing it with learned potentials"}, "ground_state": {"method": "r²SCAN", "program": "our DFT code", "energy_above_hull_meV_per_atom": 0, "magnetic_order": "none"}, "run_times": {"this_property": ["Our DFT code, r²SCAN single point with density of states (36 atoms, 45 k-points, 462-point k-mesh for the density of states): 85 s on 16 vCPUs (AMD EPYC)."]}}